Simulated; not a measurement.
{"material": "R-3m Bi(01-12) on Pnnm FeP₂(010)", "family": "metals on semiconductors and insulators", "design": {"substrate": "FeP2", "film": "Bi", "fit": 1}, "method": "One abrupt interface between two stoichiometric slabs in vacuum, at 0 K, with the film strained to the substrate. Indices are on the axes of each space group's standard setting. Each crystal was relaxed beforehand in r²SCAN+rVV10 in VASP. The learned potential PET-MAD ranked its faces and endings, and with D3 chose the arrangement, and but for magnetic metals and some other magnets set the film's thinning and inner displacements and each slab's far face, which DFT holds as they are. r²SCAN+rVV10 in our DFT code (PAW, 480 eV, dipole correction) relaxed up to 6 Å on each side of the interface, and the same atoms of each slab alone, for up to three pairs of endings. The values are those of the pair with the highest work of separation less the cost of its two cuts, which is the potential's less what the bare slabs gain in DFT. Band edges are those of the unstrained bulk crystals in HSE06, plus any spin–orbit shift from r²SCAN in VASP, lined up by the atoms' potentials in each slab's middle, and followed to the interface along any field there.", "check_against_measurements": {"summary": "The barriers were compared with published measurements on 249 pairs, whatever face was measured and with a pair's two barriers related by its measured gap, and were 0.45 eV off for electrons and 0.53 for holes (root mean square), with the largest misses on wide gaps. Their differences between two substrates under one metal beat predicting none, though for electrons only narrowly without the gaps of over 5 eV, but those between two metals on one substrate didn't: they were 0.44 eV off against 0.38, though 70% of those measured at 0.2 eV or more had the right sign. The works were compared with those of 62 pairs, mostly from liquid drops on ceramics or glass and then raised by 28% (the median by which the solid metals' calculated surface energies exceed their liquids' measured surface tensions), and were 0.76 J/m² too high on average, most of all on nitrides, SiC and diamond, and their differences were worse than predicting none (1.04 against 0.54 J/m²). The dipole is unchecked. Where two metals' barriers were calculated to differ by 0.65 eV or more, the measured difference was typically a third of that, so a ranking of metals is the calculation's, and may not hold in real contacts. The 25 electron barriers that were calculated at 0.6 eV or less, with 1.5 eV or more for holes, were 0.5 eV too low on average. About a fifth of the library was added after this comparison: most of its magnets, ordered alloys and semimetals, every crystal of over 24 atoms, and those with Pr, Nd or a noble gas. Eleven electron barriers with those metals, seven of them Cr's, were then 0.77 eV off, or 0.43 without Cr on BN, which was 2.2 eV too low. Three more were stopped unfinished.", "properties": {"electron barrier": {"bar": "missed, with an error in a change of substrate of 0.63 eV, against a bar of 0.40 and 1.31 for predicting no change", "least_change_taken_as_resolved": "0.65 eV"}, "hole barrier": {"bar": "missed, with an error in a change of substrate of 0.80 eV, against a bar of 0.40 and 1.71 for predicting no change", "least_change_taken_as_resolved": "0.8 eV"}}, "failed": {"a barrier's change between two metals on one substrate": "an error of 0.44 eV, against a bar of 0.40 and 0.38 for predicting no change", "work of separation": "an error in a change of 1.04 J/m², against a bar of 0.45 and 0.54 for predicting no change"}}, "known_limit": "Against measurements of liquid metals on crystals with a gap, this method's works of separation did worse than predicting no change. They are those of ideal, clean faces, and can be many times the measured ones, above all on diamond, SiC and nitrides.", "warnings": ["So thin a slab of Bi(01-12) tends to pair its four planes into two bilayers, and then lacks the bulk's interior.", "Nothing tests how far the two crystals would react in time, or whether this interface could be grown. Other faces, endings or oxygen contents can give very different values."], "caution": "Some of these results are doubtful; see the notes after them.", "substrate": {"formula": "FeP2", "space_group": "Pnnm", "lattice_lengths_A": [4.918, 5.621, 2.711], "face": "(010)", "cells_in_the_ending": 1, "outer_planes_before_relaxing": "P, Fe at 0.7 Å, P at 1.5 Å, P at 2.8 Å", "on_the_relaxed_bare_face": "each element's outermost atom lies at a depth of 0.0 Å for P and 0.9 Å for Fe", "hse06_gap_eV": 1.61, "r2scan_rvv10_gap_without_spin_orbit_coupling_eV": 0.68, "spin_orbit_coupling_included": false, "bare_ionisation_energy_eV": 6.49, "bare_electron_affinity_eV": 4.88}, "film": {"formula": "Bi", "space_group": "R-3m", "lattice_lengths_A": [4.524, 4.524, 12.052], "face": "(01-12)", "cells_in_the_ending": 1, "outer_planes_before_relaxing": "Bi₂, Bi₂ at 3.4 Å", "note": "The lattice lengths are the unstrained crystal's, and the bare levels the strained film's.", "bare_work_function_eV": 4.03}, "fit": "3 cells of Bi(01-12) on 5 of FeP₂(010), with [01-1-1] along [100], in 66.7 Å² and 144 atoms; the film is strained by +2.6% and −0.1% in the plane and −0.4% along its normal", "values": {"electron_barrier_eV": 0.34, "hole_barrier_eV": 1.27, "work_of_separation_J_per_m2": 0.95, "shortest_distance_across_A": 2.72, "interface_dipole_eV": -1.19}, "standard_errors": {"electron_barrier_eV": 0.2, "hole_barrier_eV": 0.2, "interface_dipole_eV": 0.2}, "definitions": {"electron_barrier_eV": "The substrate's conduction edge less the Fermi level.", "hole_barrier_eV": "The Fermi level less the substrate's valence edge.", "work_of_separation_J_per_m2": "The energy to part the interface into two relaxed slabs, with the film still strained.", "shortest_distance_across_A": "The shortest distance between an atom of the substrate and one of the film.", "interface_dipole_eV": "How far joining raises the film's levels against the substrate's, from where a common vacuum level puts them.", "standard_errors": "Rough allowances for tied endings, a field in a slab, charge in r²SCAN's bands or a semimetal's gap on the k-mesh. They aren't statistical, and leave out the method's own error."}, "search": ["the learned potential PET-MAD, with D3's dispersion, relaxed 32 placings, and has a work of separation of 1.02 J/m² for this one", "FeP₂ ends, before relaxing and in one cell of its face, in P, Fe at 0.7 Å, P at 1.5 Å, P at 2.8 Å", "Bi ends, before relaxing and in one cell of its face, in Bi₂, Bi₂ at 3.4 Å"], "other_endings": [], "bonding": "shortest distance across 2.72 Å (Bi–P, the film's atom first); contacts within 1.17 times their covalent radii and 0.7 Å of both atoms' shortest: Bi–P 7.5 per nm² at 2.72–2.84 Å, Bi–Fe 6.0 per nm² at 2.79–2.98 Å", "structure": {"cell_A": [[0.0, 4.918, 0.0], [-13.554, 0.0, 0.0], [0.0, 0.0, 46.08]], "symbols": "P Fe P P Fe P P Fe P P Fe P P Fe P P Fe P P Fe P P Fe P P Fe P P Fe P P Fe P P Fe P P Fe P P Fe P P Fe P P Fe P P Fe P P Fe P P Fe P P Fe P P Fe P P Fe P P Fe P P Fe P P Fe P P Fe P P Fe P P Fe P P Fe P P Fe P P Fe P P Fe P P Fe P P Fe P P Fe P P Fe P P Fe P P Fe P P Fe P P Fe P Bi Bi Bi Bi Bi Bi Bi Bi Bi Bi Bi Bi Bi Bi Bi Bi Bi Bi Bi Bi Bi Bi Bi Bi", "substrate_atoms": 120, "positions_from_the_learned_potential_A": [[-10.84, 4.11, 6.62], [-9.49, 2.54, 7.45], [-10.84, 0.9, 8.07], [-9.49, 3.31, 9.44], [-10.84, 0.01, 10.15], [-9.49, 1.61, 10.88], [-10.84, 4.08, 12.21], [-9.49, 2.46, 12.94], [-10.84, 0.84, 13.68], [-9.49, 3.3, 15.02], [-10.84, 0.0, 15.75], [-9.49, 1.62, 16.49], [-10.84, 4.08, 17.83], [-9.49, 2.46, 18.56], [-10.84, 0.84, 19.3], [-9.49, 3.3, 20.64], [-10.84, 0.0, 21.37], [-9.49, 1.62, 22.11], [-10.85, 4.07, 23.44], [-9.5, 2.46, 24.17], [-10.85, 0.84, 24.9], [-9.49, 3.35, 26.23], [-10.83, 0.05, 26.98], [-9.44, 1.64, 27.61], [-8.13, 4.11, 6.62], [-6.78, 2.54, 7.45], [-8.13, 0.9, 8.07], [-6.78, 3.31, 9.44], [-8.13, 0.01, 10.15], [-6.78, 1.61, 10.88], [-8.13, 4.08, 12.21], [-6.78, 2.46, 12.94], [-8.13, 0.84, 13.68], [-6.78, 3.3, 15.02], [-8.13, 0.0, 15.75], [-6.78, 1.62, 16.49], [-8.13, 4.08, 17.83], [-6.78, 2.46, 18.56], [-8.13, 0.84, 19.3], [-6.78, 3.3, 20.64], [-8.13, 0.0, 21.37], [-6.78, 1.62, 22.11], [-8.13, 4.06, 23.42], [-6.77, 2.46, 24.17], [-8.13, 0.84, 24.86], [-6.77, 3.35, 26.23], [-8.13, 0.05, 26.84], [-6.83, 1.64, 27.61], [-5.42, 4.11, 6.62], [-4.07, 2.54, 7.45], [-5.42, 0.9, 8.07], [-4.07, 3.31, 9.44], [-5.42, 0.01, 10.15], [-4.07, 1.61, 10.88], [-5.42, 4.08, 12.21], [-4.07, 2.46, 12.94], [-5.42, 0.84, 13.68], [-4.07, 3.3, 15.02], [-5.42, 0.0, 15.75], [-4.07, 1.62, 16.49], [-5.42, 4.08, 17.83], [-4.07, 2.46, 18.56], [-5.42, 0.84, 19.3], [-4.07, 3.3, 20.64], [-5.42, 0.0, 21.37], [-4.07, 1.62, 22.11], [-5.42, 4.07, 23.44], [-4.07, 2.46, 24.19], [-5.41, 0.84, 24.91], [-4.07, 3.35, 26.29], [-5.43, 0.05, 26.98], [-4.04, 1.62, 27.66], [-2.71, 4.11, 6.62], [-1.36, 2.54, 7.45], [-2.71, 0.9, 8.07], [-1.36, 3.31, 9.44], [-2.71, 0.01, 10.15], [-1.35, 1.61, 10.88], [-2.71, 4.08, 12.21], [-1.36, 2.46, 12.94], [-2.71, 0.84, 13.68], [-1.36, 3.3, 15.02], [-2.71, 0.0, 15.75], [-1.36, 1.62, 16.49], [-2.71, 4.08, 17.83], [-1.36, 2.46, 18.56], [-2.71, 0.84, 19.3], [-1.36, 3.3, 20.64], [-2.71, 0.0, 21.37], [-1.36, 1.62, 22.11], [-2.72, 4.07, 23.43], [-1.36, 2.46, 24.15], [-2.72, 0.84, 24.88], [-1.36, 3.37, 26.14], [-2.68, 0.06, 26.92], [-1.35, 1.71, 27.55], [-13.55, 4.11, 6.62], [-12.2, 2.54, 7.45], [-13.55, 0.9, 8.07], [-12.2, 3.31, 9.44], [-13.55, 0.01, 10.15], [-12.2, 1.61, 10.88], [0.0, 4.08, 12.21], [-12.2, 2.46, 12.94], [0.0, 0.84, 13.68], [-12.2, 3.3, 15.02], [0.0, 0.0, 15.75], [-12.2, 1.62, 16.49], [0.0, 4.08, 17.83], [-12.2, 2.46, 18.56], [0.0, 0.84, 19.3], [-12.2, 3.3, 20.64], [0.0, 0.0, 21.37], [-12.2, 1.62, 22.11], [-13.55, 4.07, 23.43], [-12.2, 2.46, 24.19], [-13.55, 0.84, 24.88], [-12.2, 3.35, 26.29], [-0.03, 0.06, 26.91], [-12.22, 1.62, 27.66], [-12.66, 3.59, 39.46], [-1.36, 0.71, 39.43], [-1.36, 1.07, 36.38], [-12.65, 3.13, 36.4], [-3.56, 3.61, 33.26], [-1.35, 0.71, 32.9], [-1.34, 3.81, 29.29], [-12.44, 2.09, 30.35], [-3.62, 3.59, 39.46], [-5.88, 0.71, 39.43], [-5.88, 1.07, 36.38], [-3.62, 3.13, 36.4], [-8.12, 3.5, 33.2], [-5.88, 0.62, 32.93], [-5.77, 4.33, 29.71], [-3.8, 2.1, 30.34], [-8.14, 3.59, 39.46], [-10.4, 0.71, 39.43], [-10.39, 1.07, 36.38], [-8.13, 3.13, 36.4], [-12.69, 3.62, 33.27], [-10.36, 0.62, 32.93], [-10.47, 4.33, 29.71], [-8.12, 2.28, 30.06]], "relaxed_positions_A": [[-10.84, 4.11, 6.62], [-9.49, 2.54, 7.45], [-10.84, 0.9, 8.07], [-9.49, 3.31, 9.44], [-10.84, 0.01, 10.15], [-9.49, 1.61, 10.88], [-10.84, 4.08, 12.21], [-9.49, 2.46, 12.94], [-10.84, 0.84, 13.68], [-9.49, 3.3, 15.02], [-10.84, 0.0, 15.75], [-9.49, 1.62, 16.49], [-10.84, 4.08, 17.83], [-9.49, 2.46, 18.56], [-10.84, 0.84, 19.3], [-9.49, 3.3, 20.64], [-10.84, 0.0, 21.37], [-9.49, 1.62, 22.11], [-10.84, 4.07, 23.45], [-9.49, 2.45, 24.19], [-10.85, 0.84, 24.93], [-9.5, 3.31, 26.26], [-10.82, 0.03, 26.99], [-9.44, 1.6, 27.66], [-8.13, 4.11, 6.62], [-6.78, 2.54, 7.45], [-8.13, 0.9, 8.07], [-6.78, 3.31, 9.44], [-8.13, 0.01, 10.15], [-6.78, 1.61, 10.88], [-8.13, 4.08, 12.21], [-6.78, 2.46, 12.94], [-8.13, 0.84, 13.68], [-6.78, 3.3, 15.02], [-8.13, 0.0, 15.75], [-6.78, 1.62, 16.49], [-8.13, 4.08, 17.83], [-6.78, 2.46, 18.56], [-8.13, 0.84, 19.3], [-6.78, 3.3, 20.64], [-8.13, 0.0, 21.37], [-6.78, 1.62, 22.11], [-8.13, 4.05, 23.44], [-6.77, 2.45, 24.19], [-8.13, 0.83, 24.89], [-6.76, 3.31, 26.26], [-8.13, 0.01, 26.87], [-6.82, 1.6, 27.66], [-5.42, 4.11, 6.62], [-4.07, 2.54, 7.45], [-5.42, 0.9, 8.07], [-4.07, 3.31, 9.44], [-5.42, 0.01, 10.15], [-4.07, 1.61, 10.88], [-5.42, 4.08, 12.21], [-4.07, 2.46, 12.94], [-5.42, 0.84, 13.68], [-4.07, 3.3, 15.02], [-5.42, 0.0, 15.75], [-4.07, 1.62, 16.49], [-5.42, 4.08, 17.83], [-4.07, 2.46, 18.56], [-5.42, 0.84, 19.3], [-4.07, 3.3, 20.64], [-5.42, 0.0, 21.37], [-4.07, 1.62, 22.11], [-5.42, 4.07, 23.46], [-4.07, 2.45, 24.2], [-5.42, 0.84, 24.93], [-4.06, 3.32, 26.32], [-5.44, 0.03, 26.99], [-4.04, 1.58, 27.7], [-2.71, 4.11, 6.62], [-1.36, 2.54, 7.45], [-2.71, 0.9, 8.07], [-1.36, 3.31, 9.44], [-2.71, 0.01, 10.15], [-1.35, 1.61, 10.88], [-2.71, 4.08, 12.21], [-1.36, 2.46, 12.94], [-2.71, 0.84, 13.68], [-1.36, 3.3, 15.02], [-2.71, 0.0, 15.75], [-1.36, 1.62, 16.49], [-2.71, 4.08, 17.83], [-1.36, 2.46, 18.56], [-2.71, 0.84, 19.3], [-1.36, 3.3, 20.64], [-2.71, 0.0, 21.37], [-1.36, 1.62, 22.11], [-2.72, 4.07, 23.44], [-1.36, 2.46, 24.15], [-2.71, 0.84, 24.9], [-1.35, 3.33, 26.15], [-2.66, 0.03, 26.93], [-1.35, 1.69, 27.58], [-13.55, 4.11, 6.62], [-12.2, 2.54, 7.45], [-13.55, 0.9, 8.07], [-12.2, 3.31, 9.44], [-13.55, 0.01, 10.15], [-12.2, 1.61, 10.88], [0.0, 4.08, 12.21], [-12.2, 2.46, 12.94], [0.0, 0.84, 13.68], [-12.2, 3.3, 15.02], [0.0, 0.0, 15.75], [-12.2, 1.62, 16.49], [0.0, 4.08, 17.83], [-12.2, 2.46, 18.56], [0.0, 0.84, 19.3], [-12.2, 3.3, 20.64], [0.0, 0.0, 21.37], [-12.2, 1.62, 22.11], [-13.55, 4.07, 23.44], [-12.2, 2.45, 24.2], [-13.55, 0.84, 24.9], [-12.2, 3.32, 26.32], [-0.05, 0.03, 26.93], [-12.23, 1.58, 27.7], [-12.64, 3.69, 39.56], [-1.35, 0.8, 39.53], [-1.35, 1.16, 36.48], [-12.64, 3.23, 36.5], [-3.6, 3.67, 33.35], [-1.35, 0.74, 33.16], [-1.35, 3.78, 29.34], [-12.42, 2.06, 30.37], [-3.61, 3.69, 39.56], [-5.86, 0.8, 39.53], [-5.86, 1.16, 36.48], [-3.6, 3.23, 36.5], [-8.12, 3.63, 33.32], [-5.88, 0.73, 33.25], [-5.73, 4.38, 29.71], [-3.84, 2.07, 30.37], [-8.12, 3.69, 39.56], [-10.38, 0.8, 39.53], [-10.38, 1.16, 36.48], [-8.12, 3.23, 36.5], [-12.65, 3.67, 33.35], [-10.36, 0.73, 33.24], [-10.53, 4.38, 29.71], [-8.13, 2.43, 30.04]], "largest_force_eV_per_A": 0.031}, "notes_on_the_results": {"warnings": ["Alone, the slab of FeP₂ has states deep in its gap, as a face that isn't fully reconstructed does. Its bare levels, the dipole and the work may therefore be far from a real surface's, and so may the line-up where the crystals hardly bond.", "The Fermi level has reached r²SCAN's own conduction band, whose carriers hold it back, so the barriers are less sure. The edges are read just behind the relaxed atoms.", "Bi has few states at its Fermi level, which its faces, strain or doping can therefore move, and it's calculated without spin–orbit coupling. On this k-mesh its slab shows a gap of 0.12 eV, within which that level is unsure, and the standard errors allow half of it.", "The joined cell has rearranged, moving an atom of Bi in Bi by 2.1 Å, and another search could end elsewhere."]}, "run_times": ["structure search with the learned potential PET-MAD and D3 (144 atoms): 252 s on 16 vCPUs (AMD EPYC).", "r²SCAN+rVV10 potentials and edges of a bulk crystal in our DFT code (6 atoms): 7 s on 16 vCPUs (AMD EPYC).", "HSE06 band edges of a bulk crystal in our DFT code (6 atoms): 6 s on 16 vCPUs (AMD EPYC).", "r²SCAN+rVV10 relaxation of a slab in our DFT code, 3 runs (24 to 144 atoms): 19 to 605 s each on 16 vCPUs (AMD EPYC, Intel Xeon).", "r²SCAN+rVV10 single point of a slab in our DFT code (144 atoms): 303 s on 60 vCPUs (AMD EPYC).", "r²SCAN+rVV10 single point of a slab in our DFT code, 2 runs (24 to 120 atoms): 38 to 296 s each on 16 vCPUs (AMD EPYC)."]}